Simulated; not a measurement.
{"material": "Pbcm CaNb₂O₄(100) on Amm2 BaTiO₃(010)", "family": "junctions of semiconductors and insulators", "design": {"substrate": "BaTiO3 Amm2", "film": "CaNb2O4", "fit": 1}, "method": "One abrupt interface between two stoichiometric slabs in vacuum, at 0 K, with the film strained to the substrate. Indices are on the axes of each space group's standard setting. Each crystal was relaxed beforehand in r²SCAN+rVV10 in VASP. The learned potential PET-MAD ranked its faces and endings, and with D3 chose the arrangement, and but for magnetic metals and some other magnets set the film's thinning and inner displacements and each slab's far face, which DFT holds as they are. r²SCAN+rVV10 in our DFT code (PAW, 480 eV, dipole correction) relaxed up to 6 Å on each side of the interface, and the same atoms of each slab alone, for up to three pairs of endings. The values are those of the pair with the highest work of separation less the cost of its two cuts, which is the potential's less what the bare slabs gain in DFT. That pair's bare film is then compared, by its shape, with a table, made once beforehand, of the substrates that this library's calculations relaxed for the same cut of its face. Here the most like of them lies clearly above the lowest in a cell that tiles this one, of those with no more paired anions. So the film is also started from that lowest slab, strained to fit, and relaxed and run in the same way as the search's. It ends 0.23 J/m² lower, so the work of separation, the film's bare levels and the dipole are that film's. The field that carries the film's band edges to the interface in the joined cell is still fitted with the search's own film. Band edges are those of the unstrained bulk crystals in HSE06, plus any spin–orbit shift, lined up by the atoms' potentials in each slab's middle, and followed to the interface along any field there. The spin–orbit shifts of BaTiO₃ and CaNb₂O₄ are from r²SCAN in VASP.", "check_against_measurements": {"summary": "The valence offsets were compared with published measurements on 103 pairs, whatever face was measured, and the conduction offsets on 40, many of them derived from measured gaps. They were 0.91 and 0.93 eV off (root mean square). Half of the valence offsets were within 0.38 eV, but 19 missed by over 1 eV, and the worst by 3.9 eV. Sorted afterwards, those with a face that is said to be made neutral by a partly filled plane, or with a warning of a field, did no better than predicting no change, and those with a gap of over 6 eV were about 1.2 eV off. The work and the dipole are unchecked. About a fifth of the library was added after this comparison: most of its magnets, ordered alloys and semimetals, every crystal of over 24 atoms, and those with Pr, Nd or a noble gas.", "properties": {"valence offset": {"bar": "missed, with a mean error in a change of 0.92 eV, against a bar of 0.35 and 1.76 for predicting no change", "least_change_taken_as_resolved": "0.95 eV"}, "conduction offset": {"bar": "missed, with a mean error in a change of 0.70 eV, against a bar of 0.35 and 1.42 for predicting no change", "least_change_taken_as_resolved": "0.95 eV"}}}, "warnings": ["Only those faces of CaNb₂O₄ that have small cells were tried, so it may have one of lower energy.", "Nothing tests how far the two crystals would react in time, or whether this interface could be grown. Other faces, endings or oxygen contents can give very different values."], "caution": "Some of these results are doubtful; see the notes after them.", "substrate": {"formula": "BaTiO3", "space_group": "Amm2", "lattice_lengths_A": [3.972, 5.668, 5.683], "face": "(010)", "cells_in_the_ending": 1, "outer_planes_before_relaxing": "O, BaTiO at 1.4 Å, O₂ at 2.8 Å (the cut goes through a plane of O₂, and leaves it partly filled, with O)", "on_the_relaxed_bare_face": "each element's outermost atom lies at a depth of 0.0 Å for O, 1.1 Å for Ba and 1.2 Å for Ti", "hse06_gap_eV": 3.52, "r2scan_rvv10_gap_without_spin_orbit_coupling_eV": 2.44, "spin_orbit_coupling_included": true, "bare_ionisation_energy_eV": 6.99, "bare_electron_affinity_eV": 3.47}, "film": {"formula": "CaNb2O4", "space_group": "Pbcm", "lattice_lengths_A": [5.048, 11.88, 5.831], "face": "(100)", "cells_in_the_ending": 1, "outer_planes_before_relaxing": "Nb₂, O₄ at 0.8 Å, Ca₂Nb₂ at 2.4 Å (the cut goes through a plane of O₈, and leaves it partly filled, with O₄)", "on_the_relaxed_bare_face": "each element's outermost atom lies at a depth of 0.0 Å for O, 1.3 Å for Nb and 3.6 Å for Ca", "note": "The lattice lengths are the unstrained crystal's, and the bare levels the strained film's.", "hse06_gap_eV": 2.09, "r2scan_rvv10_gap_without_spin_orbit_coupling_eV": 1.5, "spin_orbit_coupling_included": true, "bare_ionisation_energy_eV": 4.09, "bare_electron_affinity_eV": 2.0}, "fit": "1 cell of CaNb₂O₄(100) on 3 of BaTiO₃(010), with [001] along [001], in 67.7 Å² and 245 atoms; the film is strained by +0.3% and −2.5% in the plane and +0.8% along its normal", "values": {"valence_offset_eV": 2.65, "conduction_offset_eV": 1.22, "work_of_separation_J_per_m2": 0.79, "shortest_distance_across_A": 2.07, "interface_dipole_eV": -0.25, "alignment": "staggered (type II), with the lower conduction edge in BaTiO₃ and the higher valence edge in CaNb₂O₄"}, "standard_errors": {}, "definitions": {"valence_offset_eV": "The film's valence edge less the substrate's.", "conduction_offset_eV": "The film's conduction edge less the substrate's.", "work_of_separation_J_per_m2": "The energy to part the interface into two relaxed slabs, with the film still strained.", "shortest_distance_across_A": "The shortest distance between an atom of the substrate and one of the film.", "interface_dipole_eV": "How far joining raises the film's levels against the substrate's, from where a common vacuum level puts them."}, "search": ["the learned potential PET-MAD, with D3's dispersion, relaxed 32 placings of 2 pairs of endings, and has a work of separation of 1.14 J/m² for this one, against its own bare slabs", "BaTiO₃ ends, before relaxing and in one cell of its face, in O, BaTiO at 1.4 Å, O₂ at 2.8 Å (the cut goes through a plane of O₂, and leaves it partly filled, with O)", "CaNb₂O₄ ends, before relaxing and in one cell of its face, in Nb₂, O₄ at 0.8 Å, Ca₂Nb₂ at 2.4 Å (the cut goes through a plane of O₈, and leaves it partly filled, with O₄)"], "other_endings": ["with CaNb₂O₄ ending in Nb₂, O₄ at 0.8 Å, Ca₂ at 1.8 Å, Nb₂ at 2.5 Å (the cut goes through a plane of O₈, and leaves it partly filled, with O₄), the search's own cells rank 0.23 J/m² behind in the same DFT, and that pair was taken no further"], "bonding": "shortest distance across 2.07 Å (Nb–O, the film's atom first); contacts within 1.17 times their covalent radii and 0.7 Å of both atoms' shortest: Nb–O 3.0 per nm² at 2.07–2.09 Å", "structure": {"cell_A": [[0.0, 5.683, 0.0], [-11.915, 0.0, 0.0], [0.0, 0.0, 61.44]], "symbols": "O Ba Ti O O O Ba Ti O O O Ba Ti O O O Ba Ti O O O Ba Ti O O O Ba Ti O O O Ba Ti O O O Ba Ti O O O Ba Ti O O O Ba Ti O O O Ba Ti O O O Ba Ti O O O Ba Ti O O O Ba Ti O O O Ba Ti O O O Ba Ti O O O Ba Ti O O O Ba Ti O O O Ba Ti O O O Ba Ti O O O Ba Ti O O Nb Nb O O O O Ca Ca Nb Nb O O O O O O O O Nb Nb Ca Ca Nb Nb O O O O O O O O Nb Nb Ca Ca Nb Nb O O O O O O O O Nb Nb Ca Ca Nb Nb O O O O O O O O Nb Nb Ca Ca Nb Nb O O O O O O O O Nb Nb Ca Ca Nb Nb O O O O O O O O Nb Nb Ca Ca Nb Nb O O O O O O O O Nb Nb Ca Ca Nb Nb O O O O O O O O Nb Nb Ca Ca Nb Nb O O O O O O O O Nb Nb Ca Ca O O O O Nb Nb", "substrate_atoms": 105, "positions_from_the_learned_potential_A": [[-5.96, 1.42, 6.82], [-7.94, 0.01, 7.88], [-5.95, 2.63, 8.06], [-7.95, 3.01, 7.97], [-5.96, 1.51, 9.48], [-5.96, 4.43, 9.36], [-7.94, 2.85, 10.86], [-5.95, 5.6, 10.81], [-7.95, 0.06, 10.81], [-5.96, 4.35, 12.22], [-5.96, 1.51, 12.27], [-7.94, 0.01, 13.66], [-5.96, 2.78, 13.66], [-7.94, 2.92, 13.66], [-5.96, 1.51, 15.06], [-5.96, 4.35, 15.1], [-7.94, 2.85, 16.5], [-5.96, 5.62, 16.5], [-7.94, 0.08, 16.5], [-5.96, 4.35, 17.89], [-5.96, 1.51, 17.94], [-7.94, 0.01, 19.33], [-5.96, 2.78, 19.33], [-7.94, 2.92, 19.33], [-5.96, 1.52, 20.74], [-5.96, 4.36, 20.83], [-7.93, 2.9, 22.14], [-5.97, 5.64, 22.18], [-7.94, 0.09, 22.22], [-5.94, 4.47, 23.66], [-5.93, 1.56, 23.55], [-7.9, 0.09, 24.99], [-5.95, 2.69, 24.97], [-7.92, 3.04, 25.05], [-5.93, 1.49, 26.23], [-1.99, 1.42, 6.82], [-3.97, 0.01, 7.88], [-1.98, 2.63, 8.06], [-3.98, 3.01, 7.97], [-1.99, 1.51, 9.48], [-1.99, 4.43, 9.36], [-3.97, 2.85, 10.86], [-1.98, 5.6, 10.81], [-3.97, 0.06, 10.81], [-1.99, 4.35, 12.22], [-1.99, 1.51, 12.27], [-3.97, 0.01, 13.66], [-1.99, 2.78, 13.66], [-3.97, 2.92, 13.66], [-1.99, 1.51, 15.06], [-1.99, 4.35, 15.1], [-3.97, 2.85, 16.5], [-1.99, 5.62, 16.5], [-3.97, 0.08, 16.5], [-1.99, 4.35, 17.89], [-1.99, 1.51, 17.94], [-3.97, 0.01, 19.33], [-1.99, 2.78, 19.33], [-3.97, 2.92, 19.33], [-1.97, 1.52, 20.74], [-1.98, 4.36, 20.83], [-3.98, 2.88, 22.15], [-2.04, 5.64, 22.18], [-3.95, 0.1, 22.2], [-1.98, 4.46, 23.66], [-2.0, 1.55, 23.58], [-3.97, 0.08, 25.13], [-2.02, 2.69, 24.99], [-3.95, 3.08, 25.07], [-1.98, 1.51, 26.27], [-9.93, 1.42, 6.82], [-11.91, 0.01, 7.88], [-9.92, 2.63, 8.06], [-0.0, 3.01, 7.97], [-9.93, 1.51, 9.48], [-9.93, 4.43, 9.36], [-11.91, 2.85, 10.86], [-9.92, 5.6, 10.81], [-0.0, 0.06, 10.81], [-9.93, 4.35, 12.22], [-9.93, 1.51, 12.27], [0.0, 0.01, 13.66], [-9.93, 2.78, 13.66], [0.0, 2.92, 13.66], [-9.93, 1.51, 15.06], [-9.93, 4.35, 15.1], [0.0, 2.85, 16.5], [-9.93, 5.62, 16.5], [0.0, 0.08, 16.5], [-9.93, 4.35, 17.89], [-9.93, 1.51, 17.94], [0.0, 0.01, 19.33], [-9.93, 2.78, 19.33], [0.0, 2.92, 19.33], [-9.92, 1.49, 20.76], [-9.93, 4.35, 20.83], [-0.02, 2.9, 22.14], [-9.95, 0.04, 22.12], [-11.88, 0.09, 22.22], [-9.92, 4.39, 23.68], [-9.92, 1.53, 23.6], [-0.04, 0.09, 24.98], [-9.95, 2.92, 24.85], [-11.9, 3.04, 25.06], [-9.94, 1.34, 26.28], [-4.03, 5.57, 54.62], [-4.03, 2.72, 54.62], [-5.32, 4.15, 53.93], [-2.73, 1.31, 53.93], [-2.68, 4.15, 53.91], [-5.37, 1.3, 53.9], [-0.93, 4.14, 52.3], [-7.11, 1.3, 52.29], [-4.06, 4.15, 52.19], [-3.99, 1.31, 52.19], [-11.33, 2.71, 51.36], [-11.33, 5.58, 51.36], [-8.63, 2.73, 51.35], [-8.63, 5.55, 51.36], [-2.69, 2.75, 51.36], [-2.69, 5.54, 51.36], [-5.36, 2.7, 51.36], [-5.36, 5.59, 51.36], [-9.93, 1.3, 50.58], [-10.03, 4.14, 50.57], [-1.07, 1.3, 50.39], [-6.98, 4.14, 50.39], [-4.02, 5.57, 49.65], [-4.02, 2.72, 49.64], [-11.25, 1.3, 48.91], [-8.71, 4.15, 48.91], [-8.68, 1.3, 48.9], [-11.28, 4.15, 48.9], [-5.33, 4.14, 48.81], [-2.71, 1.3, 48.81], [-2.75, 4.14, 48.8], [-5.3, 1.3, 48.8], [-9.98, 5.57, 48.06], [-9.98, 2.72, 48.06], [-1.01, 4.14, 47.31], [-7.04, 1.3, 47.31], [-4.07, 4.15, 47.13], [-3.98, 1.3, 47.13], [-11.32, 2.7, 46.35], [-11.32, 5.6, 46.35], [-8.64, 2.74, 46.35], [-8.64, 5.54, 46.35], [-2.68, 2.75, 46.28], [-2.68, 5.54, 46.28], [-5.37, 2.7, 46.28], [-5.36, 5.59, 46.27], [-9.94, 1.3, 45.5], [-10.02, 4.15, 45.5], [-1.09, 1.3, 45.32], [-6.96, 4.14, 45.32], [-4.02, 5.57, 44.57], [-4.02, 2.72, 44.57], [-11.26, 1.31, 43.84], [-8.71, 4.14, 43.84], [-8.67, 1.3, 43.81], [-11.29, 4.14, 43.81], [-5.34, 4.14, 43.73], [-2.71, 1.31, 43.73], [-2.75, 4.14, 43.7], [-5.3, 1.3, 43.7], [-9.98, 5.57, 42.97], [-9.98, 2.72, 42.97], [-1.01, 4.14, 42.22], [-7.04, 1.3, 42.22], [-4.07, 4.15, 42.04], [-3.98, 1.3, 42.04], [-11.32, 2.7, 41.26], [-11.32, 5.6, 41.26], [-8.64, 2.74, 41.26], [-8.64, 5.54, 41.27], [-2.68, 2.75, 41.19], [-2.68, 5.54, 41.19], [-5.37, 2.7, 41.19], [-5.36, 5.59, 41.19], [-9.94, 1.3, 40.41], [-10.02, 4.15, 40.41], [-1.09, 1.3, 40.23], [-6.96, 4.14, 40.23], [-4.02, 5.57, 39.48], [-4.02, 2.72, 39.48], [-11.26, 1.31, 38.75], [-8.71, 4.14, 38.75], [-8.67, 1.3, 38.72], [-11.29, 4.14, 38.72], [-5.34, 4.14, 38.64], [-2.71, 1.31, 38.64], [-2.75, 4.14, 38.62], [-5.3, 1.3, 38.61], [-9.98, 5.57, 37.88], [-9.98, 2.72, 37.88], [-1.01, 4.14, 37.13], [-7.04, 1.3, 37.13], [-4.07, 4.15, 36.95], [-3.98, 1.3, 36.96], [-11.32, 2.7, 36.17], [-11.32, 5.6, 36.18], [-8.64, 2.74, 36.18], [-8.64, 5.54, 36.18], [-2.68, 2.75, 36.1], [-2.68, 5.54, 36.1], [-5.37, 2.7, 36.1], [-5.36, 5.59, 36.1], [-9.94, 1.3, 35.32], [-10.02, 4.15, 35.32], [-1.09, 1.3, 35.15], [-6.96, 4.14, 35.14], [-4.02, 5.57, 34.4], [-4.02, 2.72, 34.4], [-11.26, 1.3, 33.67], [-8.71, 4.14, 33.67], [-8.67, 1.3, 33.65], [-11.3, 4.14, 33.65], [-5.32, 4.15, 33.55], [-2.72, 1.3, 33.55], [-2.76, 4.15, 33.53], [-5.29, 1.3, 33.54], [-9.98, 5.57, 32.82], [-9.98, 2.72, 32.82], [-1.01, 4.15, 32.05], [-7.03, 1.29, 32.06], [-4.07, 4.14, 31.87], [-3.97, 1.3, 31.87], [-11.32, 2.7, 31.1], [-11.32, 5.6, 31.11], [-8.64, 2.75, 31.12], [-8.64, 5.54, 31.13], [-2.67, 2.73, 31.09], [-2.67, 5.55, 31.08], [-5.37, 2.71, 31.09], [-5.37, 5.57, 31.09], [-9.94, 1.3, 30.29], [-10.01, 4.15, 30.29], [-1.18, 1.31, 30.04], [-6.89, 4.13, 30.11], [-11.26, 1.3, 28.6], [-8.67, 4.14, 28.59], [-8.66, 1.3, 28.62], [-11.19, 4.14, 28.53], [-9.93, 5.57, 27.81], [-9.93, 2.72, 27.8]], "relaxed_positions_A": [[-5.96, 1.42, 6.82], [-7.94, 0.01, 7.88], [-5.95, 2.63, 8.06], [-7.95, 3.01, 7.97], [-5.96, 1.51, 9.48], [-5.96, 4.43, 9.36], [-7.94, 2.85, 10.86], [-5.95, 5.6, 10.81], [-7.95, 0.06, 10.81], [-5.96, 4.35, 12.22], [-5.96, 1.51, 12.27], [-7.94, 0.01, 13.66], [-5.96, 2.78, 13.66], [-7.94, 2.92, 13.66], [-5.96, 1.51, 15.06], [-5.96, 4.35, 15.1], [-7.94, 2.85, 16.5], [-5.96, 5.62, 16.5], [-7.94, 0.08, 16.5], [-5.96, 4.35, 17.89], [-5.96, 1.51, 17.94], [-7.94, 0.01, 19.33], [-5.96, 2.78, 19.33], [-7.94, 2.92, 19.33], [-5.96, 1.5, 20.73], [-5.96, 4.34, 20.81], [-7.93, 2.88, 22.13], [-5.94, 5.62, 22.17], [-7.95, 0.07, 22.2], [-5.97, 4.44, 23.66], [-5.94, 1.53, 23.52], [-7.93, 0.04, 24.98], [-5.94, 2.65, 24.94], [-7.95, 2.98, 25.02], [-5.96, 1.42, 26.18], [-1.99, 1.42, 6.82], [-3.97, 0.01, 7.88], [-1.98, 2.63, 8.06], [-3.98, 3.01, 7.97], [-1.99, 1.51, 9.48], [-1.99, 4.43, 9.36], [-3.97, 2.85, 10.86], [-1.98, 5.6, 10.81], [-3.97, 0.06, 10.81], [-1.99, 4.35, 12.22], [-1.99, 1.51, 12.27], [-3.97, 0.01, 13.66], [-1.99, 2.78, 13.66], [-3.97, 2.92, 13.66], [-1.99, 1.51, 15.06], [-1.99, 4.35, 15.1], [-3.97, 2.85, 16.5], [-1.99, 5.62, 16.5], [-3.97, 0.08, 16.5], [-1.99, 4.35, 17.89], [-1.99, 1.51, 17.94], [-3.97, 0.01, 19.33], [-1.99, 2.78, 19.33], [-3.97, 2.92, 19.33], [-1.98, 1.5, 20.73], [-1.98, 4.34, 20.81], [-3.97, 2.87, 22.15], [-1.99, 5.62, 22.17], [-3.98, 0.06, 22.2], [-1.98, 4.43, 23.65], [-2.01, 1.52, 23.54], [-3.97, 0.03, 25.08], [-1.99, 2.65, 24.96], [-3.97, 3.03, 25.04], [-1.99, 1.44, 26.23], [-9.93, 1.42, 6.82], [-11.91, 0.01, 7.88], [-9.92, 2.63, 8.06], [-0.0, 3.01, 7.97], [-9.93, 1.51, 9.48], [-9.93, 4.43, 9.36], [-11.91, 2.85, 10.86], [-9.92, 5.6, 10.81], [-0.0, 0.06, 10.81], [-9.93, 4.35, 12.22], [-9.93, 1.51, 12.27], [0.0, 0.01, 13.66], [-9.93, 2.78, 13.66], [0.0, 2.92, 13.66], [-9.93, 1.51, 15.06], [-9.93, 4.35, 15.1], [0.0, 2.85, 16.5], [-9.93, 5.62, 16.5], [0.0, 0.08, 16.5], [-9.93, 4.35, 17.89], [-9.93, 1.51, 17.94], [0.0, 0.01, 19.33], [-9.93, 2.78, 19.33], [0.0, 2.92, 19.33], [-9.93, 1.47, 20.75], [-9.93, 4.32, 20.81], [-0.01, 2.87, 22.14], [-9.92, 0.02, 22.12], [-11.92, 0.07, 22.21], [-9.93, 4.32, 23.65], [-9.93, 1.45, 23.6], [-0.02, 0.04, 24.99], [-9.92, 2.86, 24.85], [-11.92, 2.99, 25.03], [-9.95, 1.38, 26.34], [-4.03, 5.65, 54.71], [-4.03, 2.8, 54.71], [-5.33, 4.22, 54.02], [-2.73, 1.38, 54.02], [-2.69, 4.22, 54.0], [-5.37, 1.38, 53.99], [-0.94, 4.22, 52.39], [-7.11, 1.38, 52.38], [-4.06, 4.23, 52.28], [-3.99, 1.38, 52.28], [-11.33, 2.79, 51.45], [-11.33, 5.66, 51.45], [-8.63, 2.81, 51.45], [-8.63, 5.63, 51.45], [-2.69, 2.83, 51.45], [-2.69, 5.62, 51.45], [-5.36, 2.78, 51.45], [-5.36, 5.67, 51.45], [-9.94, 1.38, 50.67], [-10.03, 4.22, 50.67], [-1.07, 1.38, 50.48], [-6.98, 4.22, 50.48], [-4.02, 5.64, 49.74], [-4.02, 2.8, 49.74], [-11.25, 1.38, 49.0], [-8.72, 4.22, 49.0], [-8.68, 1.38, 49.0], [-11.29, 4.22, 48.99], [-5.34, 4.22, 48.9], [-2.71, 1.38, 48.9], [-2.75, 4.22, 48.89], [-5.3, 1.38, 48.89], [-9.98, 5.64, 48.15], [-9.98, 2.8, 48.15], [-1.01, 4.22, 47.4], [-7.04, 1.38, 47.4], [-4.07, 4.22, 47.22], [-3.98, 1.38, 47.22], [-11.33, 2.78, 46.44], [-11.32, 5.67, 46.44], [-8.64, 2.82, 46.44], [-8.64, 5.61, 46.44], [-2.68, 2.82, 46.37], [-2.68, 5.61, 46.37], [-5.37, 2.78, 46.37], [-5.37, 5.67, 46.36], [-9.94, 1.38, 45.59], [-10.03, 4.23, 45.59], [-1.09, 1.38, 45.41], [-6.96, 4.22, 45.41], [-4.03, 5.64, 44.66], [-4.02, 2.8, 44.66], [-11.26, 1.39, 43.93], [-8.71, 4.22, 43.93], [-8.67, 1.38, 43.9], [-11.29, 4.22, 43.9], [-5.34, 4.22, 43.82], [-2.71, 1.38, 43.82], [-2.75, 4.22, 43.79], [-5.3, 1.38, 43.79], [-9.98, 5.64, 43.06], [-9.98, 2.8, 43.06], [-1.01, 4.22, 42.31], [-7.04, 1.38, 42.31], [-4.07, 4.22, 42.13], [-3.98, 1.38, 42.13], [-11.33, 2.78, 41.35], [-11.32, 5.67, 41.35], [-8.64, 2.82, 41.35], [-8.64, 5.61, 41.36], [-2.68, 2.82, 41.28], [-2.68, 5.61, 41.28], [-5.37, 2.78, 41.28], [-5.37, 5.67, 41.28], [-9.94, 1.38, 40.5], [-10.03, 4.23, 40.5], [-1.09, 1.38, 40.32], [-6.96, 4.22, 40.32], [-4.03, 5.64, 39.57], [-4.02, 2.8, 39.57], [-11.26, 1.39, 38.84], [-8.71, 4.22, 38.84], [-8.67, 1.38, 38.81], [-11.29, 4.22, 38.81], [-5.34, 4.22, 38.73], [-2.71, 1.38, 38.73], [-2.75, 4.22, 38.71], [-5.3, 1.38, 38.7], [-9.98, 5.64, 37.97], [-9.98, 2.8, 37.97], [-1.01, 4.22, 37.22], [-7.04, 1.38, 37.22], [-4.07, 4.22, 37.05], [-3.98, 1.38, 37.05], [-11.33, 2.78, 36.26], [-11.32, 5.67, 36.27], [-8.64, 2.82, 36.27], [-8.64, 5.61, 36.27], [-2.68, 2.82, 36.19], [-2.68, 5.61, 36.19], [-5.37, 2.78, 36.19], [-5.37, 5.67, 36.19], [-9.94, 1.38, 35.41], [-10.03, 4.23, 35.41], [-1.09, 1.38, 35.24], [-6.96, 4.22, 35.23], [-4.03, 5.64, 34.49], [-4.02, 2.8, 34.49], [-11.26, 1.39, 33.77], [-8.71, 4.23, 33.77], [-8.66, 1.39, 33.74], [-11.31, 4.23, 33.74], [-5.31, 4.22, 33.64], [-2.73, 1.38, 33.64], [-2.77, 4.22, 33.61], [-5.27, 1.38, 33.61], [-9.99, 5.65, 32.91], [-9.99, 2.81, 32.91], [-1.01, 4.23, 32.14], [-7.03, 1.38, 32.15], [-4.06, 4.22, 31.93], [-3.98, 1.38, 31.93], [-11.33, 2.79, 31.2], [-11.34, 5.69, 31.2], [-8.63, 2.85, 31.23], [-8.63, 5.63, 31.22], [-2.68, 2.81, 31.17], [-2.68, 5.64, 31.17], [-5.36, 2.79, 31.18], [-5.36, 5.65, 31.18], [-9.94, 1.4, 30.38], [-10.01, 4.24, 30.37], [-1.14, 1.39, 30.16], [-6.92, 4.22, 30.25], [-11.28, 1.42, 28.7], [-8.65, 4.26, 28.7], [-8.64, 1.42, 28.71], [-11.2, 4.26, 28.62], [-9.93, 5.7, 27.91], [-9.93, 2.83, 27.85]], "largest_force_eV_per_A": 0.044}, "notes_on_the_results": {"warnings": ["The slab of BaTiO₃ carries a field, by which its levels are put 0.14 eV lower at the interface than in its middle. The values are less sure for that.", "BaTiO₃'s bare levels, and so the dipole, are those of its partly filled plane, and may be far from a real surface's. So may the line-up, where the crystals hardly bond.", "The slab of CaNb₂O₄ carries a field, by which its levels are put 0.21 eV higher at the interface than in its middle. The values are less sure for that.", "Alone, the slab of CaNb₂O₄ has states deep in its gap, as a face that isn't fully reconstructed does. Its bare levels, the dipole and the work may therefore be far from a real surface's, and so may the line-up where the crystals hardly bond.", "The joined cell has next to no gap in r²SCAN, so the offsets depend on how the states there are filled.", "Alone, the slab of CaNb₂O₄ has rearranged, moving an atom of O by 2.2 Å. Its bare levels are that slab's, and the work is measured against it.", "The joined cell is the search's own, and wasn't started again from the lower bare film, so it may not be the lowest. A lower one would have a higher work, and could have another line-up and dipole.", "The comparison with measurements had each search's own bare slabs and joined cell, so it doesn't test a work that is found this way."]}, "run_times": ["structure search with the learned potential PET-MAD and D3 (245 atoms): 557 s on 16 vCPUs (AMD EPYC).", "r²SCAN+rVV10 potentials and edges of a bulk crystal in our DFT code, 2 runs (5 to 28 atoms): 12 to 17 s each on 16 vCPUs (Intel Xeon).", "HSE06 band edges of a bulk crystal in our DFT code (5 atoms): 19 s on 16 vCPUs (Intel Xeon).", "HSE06 band edges of a bulk crystal in our DFT code (28 atoms): 9 s on 60 vCPUs (AMD EPYC).", "r²SCAN+rVV10 relaxation of a slab in our DFT code, 5 runs (105 to 245 atoms): 145 to 2,795 s each on 16 vCPUs (AMD EPYC).", "r²SCAN+rVV10 single point of a slab in our DFT code, 5 runs (105 to 245 atoms): 68 to 818 s each on 16 vCPUs (AMD EPYC, Intel Xeon).", "r²SCAN+rVV10 relaxation of the film that starts from the table's slab in our DFT code (140 atoms): 255 s on 16 vCPUs (Intel Xeon).", "r²SCAN+rVV10 single point of the film that starts from the table's slab in our DFT code (140 atoms): 166 s on 16 vCPUs (Intel Xeon).", "HSE06 band edges of BaTiO₃, at listed points and over the zone, in our DFT code (5 atoms): 12 s on 16 vCPUs (Intel Xeon).", "HSE06 band edges of CaNb₂O₄, at listed points and over the zone, in our DFT code (28 atoms): 26 s on 16 vCPUs (AMD EPYC)."]}